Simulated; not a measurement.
{"material": "Fm-3m PtIn₂(111) on Fm-3m BaF₂(111)", "family": "metals on semiconductors and insulators", "design": {"substrate": "BaF2", "film": "PtIn2", "fit": 1}, "method": "One abrupt interface between two stoichiometric slabs in vacuum, at 0 K, with the film strained to the substrate. Indices are on the axes of each space group's standard setting. Each crystal was relaxed beforehand in r²SCAN+rVV10 in VASP. The learned potential PET-MAD ranked its faces and endings, and with D3 chose the arrangement, and but for magnetic metals and some other magnets set the film's thinning and inner displacements and each slab's far face, which DFT holds as they are. r²SCAN+rVV10 in our DFT code (PAW, 480 eV, dipole correction) relaxed up to 6 Å on each side of the interface, and the same atoms of each slab alone, for up to three pairs of endings. The values are those of the pair with the highest work of separation less the cost of its two cuts, which is the potential's less what the bare slabs gain in DFT. Band edges are those of the unstrained bulk crystals in HSE06, plus any spin–orbit shift from r²SCAN in VASP, lined up by the atoms' potentials in each slab's middle, and followed to the interface along any field there.", "check_against_measurements": {"summary": "The barriers were compared with published measurements on 249 pairs, whatever face was measured and with a pair's two barriers related by its measured gap, and were 0.45 eV off for electrons and 0.53 for holes (root mean square), with the largest misses on wide gaps. Their differences between two substrates under one metal beat predicting none, though for electrons only narrowly without the gaps of over 5 eV, but those between two metals on one substrate didn't: they were 0.44 eV off against 0.38, though 70% of those measured at 0.2 eV or more had the right sign. The works were compared with those of 62 pairs, mostly from liquid drops on ceramics or glass and then raised by 28% (the median by which the solid metals' calculated surface energies exceed their liquids' measured surface tensions), and were 0.76 J/m² too high on average, most of all on nitrides, SiC and diamond, and their differences were worse than predicting none (1.04 against 0.54 J/m²). The dipole is unchecked. Where two metals' barriers were calculated to differ by 0.65 eV or more, the measured difference was typically a third of that, so a ranking of metals is the calculation's, and may not hold in real contacts. The 25 electron barriers that were calculated at 0.6 eV or less, with 1.5 eV or more for holes, were 0.5 eV too low on average. About a fifth of the library was added after this comparison: most of its magnets, ordered alloys and semimetals, every crystal of over 24 atoms, and those with Pr, Nd or a noble gas. Eleven electron barriers with those metals, seven of them Cr's, were then 0.77 eV off, or 0.43 without Cr on BN, which was 2.2 eV too low. Three more were stopped unfinished.", "properties": {"electron barrier": {"bar": "missed, with an error in a change of substrate of 0.63 eV, against a bar of 0.40 and 1.31 for predicting no change", "least_change_taken_as_resolved": "0.65 eV"}, "hole barrier": {"bar": "missed, with an error in a change of substrate of 0.80 eV, against a bar of 0.40 and 1.71 for predicting no change", "least_change_taken_as_resolved": "0.8 eV"}}, "failed": {"a barrier's change between two metals on one substrate": "an error of 0.44 eV, against a bar of 0.40 and 0.38 for predicting no change", "work of separation": "an error in a change of 1.04 J/m², against a bar of 0.45 and 0.54 for predicting no change"}}, "known_limit": "Against measurements of liquid metals on crystals with a gap, this method's works of separation did worse than predicting no change. They are those of ideal, clean faces, and can be many times the measured ones, above all on diamond, SiC and nitrides. Our DFT code often warns that a k-mesh, which is shifted off Γ, lacks the crystal's symmetry. For 107 bulk crystals with that warning, the HSE06 gaps were within 0.1 eV of VASP's. Its effect on the slabs is untested.", "warnings": ["Nothing tests how far the two crystals would react in time, or whether this interface could be grown. Other faces, endings or oxygen contents can give very different values."], "substrate": {"formula": "BaF2", "space_group": "Fm-3m", "lattice_lengths_A": [6.155, 6.155, 6.155], "face": "(111)", "cells_in_the_ending": 1, "outer_planes_before_relaxing": "F, Ba at 0.9 Å, F at 1.8 Å", "on_the_relaxed_bare_face": "each element's outermost atom lies at a depth of 0.0 Å for F and 0.8 Å for Ba", "hse06_gap_eV": 8.84, "r2scan_rvv10_gap_without_spin_orbit_coupling_eV": 7.31, "spin_orbit_coupling_included": true, "bare_ionisation_energy_eV": 8.9, "bare_electron_affinity_eV": 0.06}, "film": {"formula": "PtIn2", "space_group": "Fm-3m", "lattice_lengths_A": [6.387, 6.387, 6.387], "face": "(111)", "cells_in_the_ending": 1, "outer_planes_before_relaxing": "In, Pt at 0.9 Å, In at 1.8 Å", "on_the_relaxed_bare_face": "each element's outermost atom lies at a depth of 0.0 Å for In and 1.1 Å for Pt", "note": "The lattice lengths are the unstrained crystal's, and the bare levels the strained film's.", "bare_work_function_eV": 4.12}, "fit": "1 cell of PtIn₂(111) on 1 of BaF₂(111), with [1-10] along [10-1], in 16.4 Å² and 30 atoms; the film is strained by −3.6% and −3.6% in the plane and +5.0% along its normal", "values": {"electron_barrier_eV": 2.53, "hole_barrier_eV": 6.31, "work_of_separation_J_per_m2": 0.63, "shortest_distance_across_A": 2.37, "interface_dipole_eV": 1.53}, "standard_errors": {}, "definitions": {"electron_barrier_eV": "The substrate's conduction edge less the Fermi level.", "hole_barrier_eV": "The Fermi level less the substrate's valence edge.", "work_of_separation_J_per_m2": "The energy to part the interface into two relaxed slabs, with the film still strained.", "shortest_distance_across_A": "The shortest distance between an atom of the substrate and one of the film.", "interface_dipole_eV": "How far joining raises the film's levels against the substrate's, from where a common vacuum level puts them."}, "search": ["the learned potential PET-MAD, with D3's dispersion, relaxed 32 placings, and has a work of separation of 0.79 J/m² for this one", "BaF₂ ends, before relaxing and in one cell of its face, in F, Ba at 0.9 Å, F at 1.8 Å", "PtIn₂ ends, before relaxing and in one cell of its face, in In, Pt at 0.9 Å, In at 1.8 Å"], "other_endings": [], "bonding": "shortest distance across 2.37 Å (In–F, the film's atom first); contacts within 1.17 times their covalent radii and 0.7 Å of both atoms' shortest: Pt–Ba 6.1 per nm² at 4.08 Å", "structure": {"cell_A": [[4.352, 0.0, 0.0], [-2.176, 3.769, 0.0], [0.0, 0.0, 50.4]], "symbols": "F Ba F F Ba F F Ba F F Ba F F Ba F F Ba F In Pt In In Pt In In Pt In In Pt In", "substrate_atoms": 18, "positions_from_the_learned_potential_A": [[2.18, 3.77, 7.54], [2.17, 1.25, 8.37], [-0.0, 2.51, 9.28], [2.18, 1.26, 11.01], [-0.0, 2.51, 11.92], [0.0, 0.0, 12.82], [0.0, 2.51, 14.6], [0.0, 0.0, 15.49], [2.18, 1.26, 16.38], [0.0, 0.0, 18.15], [2.18, 1.26, 19.04], [0.0, 2.51, 19.93], [2.18, 1.26, 21.71], [-0.0, 2.51, 22.56], [2.17, 3.77, 23.52], [-0.01, 2.52, 25.28], [4.34, 0.0, 26.13], [2.16, 1.26, 26.99], [-0.01, 2.52, 42.86], [4.34, 0.01, 41.89], [2.17, 1.26, 40.82], [4.34, 0.01, 39.05], [2.16, 1.26, 38.02], [-0.01, 2.52, 36.98], [2.16, 1.26, 35.19], [-0.01, 2.52, 34.16], [4.34, 0.01, 33.11], [-0.01, 2.52, 31.35], [4.34, 0.0, 30.27], [2.16, 1.26, 29.31]], "relaxed_positions_A": [[2.18, 3.77, 7.54], [2.17, 1.25, 8.37], [-0.0, 2.51, 9.28], [2.18, 1.26, 11.01], [-0.0, 2.51, 11.92], [0.0, 0.0, 12.82], [0.0, 2.51, 14.6], [0.0, 0.0, 15.49], [2.18, 1.26, 16.38], [0.0, 0.0, 18.15], [2.18, 1.26, 19.04], [0.0, 2.51, 19.93], [2.18, 1.26, 21.71], [-0.0, 2.51, 22.6], [2.17, 3.77, 23.51], [-0.01, 2.52, 25.27], [4.34, 0.0, 26.17], [2.16, 1.26, 26.92], [0.03, 2.5, 42.79], [4.38, -0.01, 41.83], [2.2, 1.24, 40.75], [4.38, -0.01, 38.99], [2.2, 1.24, 37.96], [0.02, 2.5, 36.91], [2.2, 1.24, 35.12], [0.0, 2.51, 34.12], [4.33, 0.01, 33.05], [0.01, 2.5, 31.31], [4.34, 0.0, 30.24], [2.16, 1.26, 29.29]], "largest_force_eV_per_A": 0.024}, "run_times": ["structure search with the learned potential PET-MAD and D3 (30 atoms): 83 s on 16 vCPUs (AMD EPYC).", "r²SCAN+rVV10 potentials and edges of a bulk crystal in our DFT code (3 atoms): 10 s on 16 vCPUs (AMD EPYC).", "HSE06 band edges of a bulk crystal in our DFT code (3 atoms): 6 s on 16 vCPUs (AMD EPYC).", "r²SCAN+rVV10 relaxation of a slab in our DFT code, 3 runs (12 to 30 atoms): 11 to 155 s each on 16 vCPUs (AMD EPYC, Intel Xeon).", "r²SCAN+rVV10 single point of a slab in our DFT code, 3 runs (12 to 30 atoms): 28 to 175 s each on 16 vCPUs (AMD EPYC, Intel Xeon)."]}